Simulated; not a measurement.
{"series": "Pairs of a vacancy of O with a defect on a site of Sn in rutile SnO2, at the charge +1", "what_changes": "the partner", "about": "These values are gathered from the members' own records, and the series may have further members that aren't given here. A pair of members is compared in the methods that have both. The methods disagree on it if two put it in opposite orders, each by more than any stated margin, and it's otherwise too close to tell if one is within that margin. Signs are counted likewise. A percentage is null where the mean size is within the margin. Agreement between methods doesn't show that they're right.", "quantities": [{"quantity": "the relaxation volume with the Fermi level tied to the conduction band's edge, in Å³", "methods_and_checks": ["Plane-wave PAW DFT, from supercells' stresses, with each method on its own lattice. Against measurements, and as a share of their mean size, HSE06 missed the volumes of 12 dopants in Si, Ge, GaAs and diamond by 20% on average, the pressure shifts of 16 levels in Si, Ge, GaAs and InP by 19%, and the traceless dipoles of 6 defects in Si and diamond by 26%, with every clear sign right. Most of those levels' shifts are largely the band's own. No other host was checked, and so no oxide or nitride."], "members": [{"member": "Al on a site of Sn", "HSE06": 2.5, "DD-r²SCAN": 2.3, "r²SCAN": 1.9, "HSEsol": 2.3}, {"member": "Ga on a site of Sn", "HSE06": 5.4, "DD-r²SCAN": 5.0, "r²SCAN": 4.7, "HSEsol": 4.9}, {"member": "In on a site of Sn", "HSE06": 13.0, "DD-r²SCAN": 12.5, "r²SCAN": 12.4}, {"member": "Sb on a site of Sn", "HSE06": 10.0, "DD-r²SCAN": 8.7, "r²SCAN": 9.5}, {"member": "Zn on a site of Sn", "HSE06": 11.0, "DD-r²SCAN": 10.4, "HSEsol": 10.0}], "agreement": {"margin": 0.7, "all methods": {"on_each_member's_sign": {"agree": 5, "disagree": 0}, "on_each_pair's_order": {"agree": 10, "disagree": 0}}, "DD-r²SCAN against HSE06": {"on_each_member's_sign": {"agree": 5, "disagree": 0}, "on_each_pair's_order": {"agree": 10, "disagree": 0}, "mean_difference": -0.6, "mean_absolute_difference_as_percent_of_the_mean_size": 7.2, "mean_absolute_difference_in_changes_between_members_as_percent_of_their_mean_size": 9.0}, "r²SCAN against HSE06": {"on_each_member's_sign": {"agree": 4, "disagree": 0}, "on_each_pair's_order": {"agree": 6, "disagree": 0}, "mean_difference": -0.6, "mean_absolute_difference_as_percent_of_the_mean_size": 7.8, "mean_absolute_difference_in_changes_between_members_as_percent_of_their_mean_size": 1.7}, "HSEsol against HSE06": {"on_each_member's_sign": {"agree": 3, "disagree": 0}, "on_each_pair's_order": {"agree": 3, "disagree": 0}, "mean_difference": -0.567, "mean_absolute_difference_as_percent_of_the_mean_size": 9.0, "mean_absolute_difference_in_changes_between_members_as_percent_of_their_mean_size": 9.4}}}]}